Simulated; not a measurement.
{"step": "SiHN(CH3)2* → N(CH3)2* + SiH*", "face": "hexagonal MoSi₂(10-11)", "method": "r²SCAN+rVV10 single points in two plane-wave PAW programs, our DFT code and VASP 6.6.1 (at 600 eV, mostly on its GW or hard potentials, with real-space projectors and from a rough start in RPBE), on a saddle and the minima on its two sides, as rev-vdW-DF2 made them from a learned potential's path. They share the slab of 60 atoms, the k-mesh and the smearing. Both values are without spin, so that they can be compared. rev-vdW-DF2 found no moment at the saddle, though r²SCAN may have a lower, magnetic state. The minima needn't be the lowest states of the reactants and products, and a star marks what is adsorbed. This tests the programs, and says nothing of the functional's own error.", "bonded": {"before": "N to 1 Si; Si to 2 Mo and 2 Si", "top": "N to 1 Si; Si to 2 Mo and 3 Si", "after": "N to 2 Si; Si to 2 Mo and 3 Si"}, "top_above_the_minimum_before_it_eV": {"our DFT code": 0.284, "VASP": 0.282, "difference": "0.002 eV, 0.7% of their mean size"}, "top_above_the_minimum_after_it_eV": {"our DFT code": 0.764, "VASP": 0.761, "difference": "0.003 eV, 0.4% of their mean size"}, "run_times": ["r²SCAN+rVV10 single point on a slab in our DFT code, with a search for lower electronic states, 3 runs (71 atoms): 84 to 152 s each on 16 vCPUs (AMD EPYC, Intel Xeon)."]}